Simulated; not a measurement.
{"formula": "Y2Ni7P4", "space_group": "Pmn2_1", "property": "orbital make-up of the electronic states", "method": {"name": "r²SCAN, with Löwdin's projections of the states", "program": "our DFT code", "known_error": "In our tests on 61 crystals, our DFT code and VASP agreed within 0.05 eV on a centre and 1 point on a share nine times in ten, but another choice of orbitals often changes a share by 10 to 60% of itself, and typically moves a centre by 0.1 eV, or by 0.3 for an early metal's d and 0.7 for a metal's p."}, "notes": ["Our DFT code projects the states on free atoms' orbitals, made orthogonal by Löwdin's method, and our own script averages over energy, so counts and shares are approximate.", "A shell's centre is the mean energy of the middle 80% of its filled states, over all its element's atoms, and its marks are the means around their 10% and 90% points. Its count includes its share of the bonds, so a formally empty shell has one too.", "Energies are from the Fermi level, and states are counted down to −12 eV, or −17 for Y 4d and P 3p. A shell may have gaps between its marks, so its centre is a mean and needn't be a level. Weight in a distant band can pull a mark far out, and the centre too.", "Densities of states are of both spins, and are converged to about 5%, except beside narrow peaks and in dips. Those at the Fermi level are averaged over about 0.1 eV, so beside a steep edge they take in its tail.", "The rest of the states lies in shells that aren't named, such as most elements' outer s, or in no orbital, as between the atoms. Most metals' empty p shells aren't projected on, so their neighbours' counts and shares take in part of that weight.", "The d shell of Y is wide enough to take in part of the neighbours' states, so its weight in the filled states and at the Fermi level can be too high."], "structure": {"cell": {"a": 3.684, "b": 9.094, "c": 10.207}, "sites": [["Y", "2a", 0, 0.0584, 0], ["Y", "2a", 0, 0.4361, 0.2164], ["Ni", "2a", 0, 0.0581, 0.6958], ["Ni", "2a", 0, 0.0961, 0.3026], ["Ni", "2a", 0, 0.3058, 0.7919], ["Ni", "2a", 0, 0.4184, 0.5247], ["Ni", "2a", 0, 0.6866, 0.4836], ["Ni", "2a", 0, 0.7246, 0.8862], ["Ni", "2a", 0, 0.745, 0.1214], ["P", "2a", 0, 0.1821, 0.5058], ["P", "2a", 0, 0.4792, 0.9335], ["P", "2a", 0, 0.8113, 0.683], ["P", "2a", 0, 0.8447, 0.3105]], "relaxed_in": "r²SCAN", "starting_structure": "a guess, made by putting other elements into another crystal's structure, and relaxing or resizing it with learned potentials"}, "values": {"filled_shells": {"Y 4d": {"electrons_per_atom": 2.3, "centre_eV": -3.36, "lower_mark_eV": null, "upper_mark_eV": -0.6}, "Ni 3d": {"electrons_per_atom": 8.9, "centre_eV": -2.38, "lower_mark_eV": -4.4, "upper_mark_eV": -1.0}, "P 3p": {"electrons_per_atom": 3.9, "centre_eV": -5.16, "lower_mark_eV": -7.2, "upper_mark_eV": -1.7}}, "states_at_the_fermi_level_per_eV_per_atom": 0.54, "mean_states_per_eV_per_atom_in_ranges_from_the_fermi_level": {"−1.5 to 0 eV": 0.77, "−0.3 to 0 eV": 0.57, "0 to 0.3 eV": 0.52, "0 to 1.5 eV": 0.38}, "shares_at_the_fermi_level_percent": {"Ni 3d": 61, "P 3p": 18, "Y 4d": 14, "the rest": 7}, "states_at_the_fermi_level_per_eV_per_atom_of_its_element": {"Y 4d": 0.49, "Ni 3d": 0.61, "P 3p": 0.31}}, "ground_state": {"method": "r²SCAN", "program": "our DFT code", "energy_above_hull_meV_per_atom": 0, "magnetic_order": "none"}, "notes_on_the_results": {"notes": ["Part of Y 4d lies far down, among the s bands, which pull its lower mark down to −9.5 eV, so that isn't given as a value.", "Within 1.5 eV of the Fermi level the density of states, per eV and atom and averaged over about 0.1 eV, is highest (1.57) at the lower end of that range. Within 1.5 eV of the Fermi level it is lowest (0.25) at the upper end of that range."]}, "run_times": {"this_property": ["Our DFT code, r²SCAN single point with density of states (26 atoms, 160 k-points, 1,008-point k-mesh for the density of states): 5.3 min on 16 vCPUs (Intel Xeon)."]}}